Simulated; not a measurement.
{"material": "Pm-3m TmIn₃(110) on F-43m SiGe(110)", "family": "metals on semiconductors and insulators", "design": {"substrate": "SiGe", "film": "TmIn3", "fit": 1}, "method": "One abrupt interface between two stoichiometric slabs in vacuum, at 0 K, with the film strained to the substrate. Indices are on the axes of each space group's standard setting. Each crystal was relaxed beforehand in r²SCAN+rVV10 in VASP. The learned potential PET-MAD ranked its faces and endings, and with D3 chose the arrangement, and but for magnetic metals and some other magnets set the film's thinning and inner displacements and each slab's far face, which DFT holds as they are. r²SCAN+rVV10 in our DFT code (PAW, 480 eV, dipole correction) relaxed up to 6 Å on each side of the interface, and the same atoms of each slab alone, for up to three pairs of endings. The values are those of the pair with the highest work of separation less the cost of its two cuts, which is the potential's less what the bare slabs gain in DFT. Band edges are those of the unstrained bulk crystals in HSE06, plus any spin–orbit shift from r²SCAN in VASP, lined up by the atoms' potentials in each slab's middle, and followed to the interface along any field there.", "check_against_measurements": {"summary": "The barriers were compared with published measurements on 249 pairs, whatever face was measured and with a pair's two barriers related by its measured gap, and were 0.45 eV off for electrons and 0.53 for holes (root mean square), with the largest misses on wide gaps. Their differences between two substrates under one metal beat predicting none, though for electrons only narrowly without the gaps of over 5 eV, but those between two metals on one substrate didn't: they were 0.44 eV off against 0.38, though 70% of those measured at 0.2 eV or more had the right sign. The works were compared with those of 62 pairs, mostly from liquid drops on ceramics or glass and then raised by 28% (the median by which the solid metals' calculated surface energies exceed their liquids' measured surface tensions), and were 0.76 J/m² too high on average, most of all on nitrides, SiC and diamond, and their differences were worse than predicting none (1.04 against 0.54 J/m²). The dipole is unchecked. Where two metals' barriers were calculated to differ by 0.65 eV or more, the measured difference was typically a third of that, so a ranking of metals is the calculation's, and may not hold in real contacts. The 25 electron barriers that were calculated at 0.6 eV or less, with 1.5 eV or more for holes, were 0.5 eV too low on average. About a fifth of the library was added after this comparison: most of its magnets, ordered alloys and semimetals, every crystal of over 24 atoms, and those with Pr, Nd or a noble gas. Eleven electron barriers with those metals, seven of them Cr's, were then 0.77 eV off, or 0.43 without Cr on BN, which was 2.2 eV too low. Three more were stopped unfinished.", "properties": {"electron barrier": {"bar": "missed, with an error in a change of substrate of 0.63 eV, against a bar of 0.40 and 1.31 for predicting no change", "least_change_taken_as_resolved": "0.65 eV"}, "hole barrier": {"bar": "missed, with an error in a change of substrate of 0.80 eV, against a bar of 0.40 and 1.71 for predicting no change", "least_change_taken_as_resolved": "0.8 eV"}}, "failed": {"a barrier's change between two metals on one substrate": "an error of 0.44 eV, against a bar of 0.40 and 0.38 for predicting no change", "work of separation": "an error in a change of 1.04 J/m², against a bar of 0.45 and 0.54 for predicting no change"}}, "known_limit": "Against measurements of liquid metals on crystals with a gap, this method's works of separation did worse than predicting no change. They are those of ideal, clean faces, and can be many times the measured ones, above all on diamond, SiC and nitrides. Where our DFT code holds a lanthanide's 4f shell in the core, it uses pslibrary's PAW files with an added f projector. That projector was set by agreement with VASP, so a repeat in VASP isn't wholly independent. Our DFT code often warns that a k-mesh, which is shifted off Γ, lacks the crystal's symmetry. For 107 bulk crystals with that warning, the HSE06 gaps were within 0.1 eV of VASP's. Its effect on the slabs is untested.", "warnings": ["The 4f electrons of Tm are held in the core, as for a trivalent atom, by pslibrary's PAW files with an added f projector that was set by agreement with VASP.", "Nothing tests how far the two crystals would react in time, or whether this interface could be grown. Other faces, endings or oxygen contents can give very different values."], "caution": "Some of these results are doubtful; see the notes after them.", "substrate": {"formula": "SiGe", "space_group": "F-43m", "lattice_lengths_A": [5.53, 5.53, 5.53], "face": "(110)", "cells_in_the_ending": 1, "outer_planes_before_relaxing": "SiGe, SiGe at 2.0 Å", "on_the_relaxed_bare_face": "each element's outermost atom lies at a depth of 0.0 Å for Ge and 0.8 Å for Si", "hse06_gap_eV": 1.01, "r2scan_rvv10_gap_without_spin_orbit_coupling_eV": 0.72, "spin_orbit_coupling_included": true, "bare_ionisation_energy_eV": 5.17, "bare_electron_affinity_eV": 4.16}, "film": {"formula": "TmIn3", "space_group": "Pm-3m", "lattice_lengths_A": [4.554, 4.554, 4.554], "face": "(110)", "cells_in_the_ending": 1, "outer_planes_before_relaxing": "TmIn, In₂ at 1.6 Å", "on_the_relaxed_bare_face": "each element's outermost atom lies at a depth of 0.0 Å for In and 0.3 Å for Tm", "note": "The lattice lengths are the unstrained crystal's, and the bare levels the strained film's.", "bare_work_function_eV": 3.54}, "fit": "3 cells of TmIn₃(110) on 4 of SiGe(110), with [1-11] along [1-10], in 86.5 Å² and 152 atoms; the film is strained by −0.9% and −0.9% in the plane and +0.8% along its normal", "values": {"electron_barrier_eV": 0.81, "hole_barrier_eV": 0.19, "work_of_separation_J_per_m2": 1.94, "shortest_distance_across_A": 2.73, "interface_dipole_eV": -1.44}, "standard_errors": {}, "definitions": {"electron_barrier_eV": "The substrate's conduction edge less the Fermi level.", "hole_barrier_eV": "The Fermi level less the substrate's valence edge.", "work_of_separation_J_per_m2": "The energy to part the interface into two relaxed slabs, with the film still strained.", "shortest_distance_across_A": "The shortest distance between an atom of the substrate and one of the film.", "interface_dipole_eV": "How far joining raises the film's levels against the substrate's, from where a common vacuum level puts them."}, "search": ["the learned potential PET-MAD, with D3's dispersion, relaxed 32 placings of 2 pairs of endings, and has a work of separation of 2.01 J/m² for this one", "SiGe ends, before relaxing and in one cell of its face, in SiGe, SiGe at 2.0 Å", "TmIn₃ ends, before relaxing and in one cell of its face, in TmIn, In₂ at 1.6 Å", "the far face of SiGe, away from the interface, is capped with hydrogen, which the count of atoms includes", "the potential has no spin, and was given Y in place of Tm"], "other_endings": ["in the same DFT with TmIn₃ ending in In₂, TmIn at 1.6 Å, which ranks 0.38 J/m² behind: electron barrier 0.94 eV, hole barrier 0.07 eV, dipole −1.03 eV and work of separation 1.55 J/m², with a bare work function of 4.07 eV for TmIn₃ and In–Si nearest across (its joined cell's furthest atom, of In, moved 0.57 Å; less sure, for charge in r²SCAN's own bands and states deep in a bare slab's gap)"], "bonding": "shortest distance across 2.73 Å (In–Si, the film's atom first); contacts within 1.17 times their covalent radii and 0.7 Å of both atoms' shortest: In–Si 2.3 per nm² at 2.73–2.74 Å, In–Ge 2.3 per nm² at 2.73–2.84 Å, Tm–Ge 5.8 per nm² at 2.77–3.30 Å, Tm–Si 5.8 per nm² at 2.86–3.40 Å", "structure": {"cell_A": [[7.821, 0.0, 0.0], [0.0, 11.061, 0.0], [0.0, 0.0, 50.4]], "symbols": "Ge Si Ge Si Ge Si Ge Si Ge Si Ge Si Ge Si Ge Si Ge Si Ge Si Ge Si Ge Si H H Ge Si Ge Si Ge Si Ge Si Ge Si Ge Si Ge Si Ge Si Ge Si Ge Si Ge Si Ge Si H H Ge Si Ge Si Ge Si Ge Si Ge Si Ge Si Ge Si Ge Si Ge Si Ge Si Ge Si Ge Si H H Ge Si Ge Si Ge Si Ge Si Ge Si Ge Si Ge Si Ge Si Ge Si Ge Si Ge Si Ge Si H H In In Tm In In In Tm In In In Tm In In In Tm In In In Tm In In In Tm In In In Tm In In In Tm In In In Tm In In In Tm In In In Tm In In In Tm In", "substrate_atoms": 104, "positions_from_the_learned_potential_A": [[1.96, 2.75, 8.27], [3.92, 1.4, 8.26], [0.01, 0.0, 10.19], [1.96, 4.15, 10.19], [1.96, 2.77, 12.15], [0.0, 1.38, 12.14], [0.0, 0.0, 14.1], [1.96, 4.15, 14.1], [1.96, 2.77, 16.06], [0.0, 1.38, 16.06], [0.0, 5.53, 18.01], [1.96, 4.15, 18.01], [1.96, 2.77, 19.97], [0.0, 1.38, 19.97], [0.0, 0.0, 21.92], [1.96, 4.15, 21.92], [1.96, 2.77, 23.88], [0.0, 1.38, 23.88], [7.81, 11.05, 25.84], [1.96, 4.18, 25.8], [1.92, 2.79, 27.72], [0.03, 1.34, 27.83], [0.13, 0.2, 29.96], [1.91, 3.94, 29.82], [1.96, 3.64, 7.02], [3.92, 0.52, 7.05], [1.96, 8.28, 8.27], [3.92, 6.93, 8.26], [0.01, 5.53, 10.19], [1.96, 9.68, 10.19], [1.96, 8.3, 12.15], [0.0, 6.91, 12.14], [0.0, 5.53, 14.1], [1.96, 9.68, 14.1], [1.96, 8.3, 16.06], [0.0, 6.91, 16.06], [0.0, 11.06, 18.01], [1.96, 9.68, 18.01], [1.96, 8.3, 19.97], [0.0, 6.91, 19.97], [0.0, 5.53, 21.92], [1.96, 9.68, 21.92], [1.96, 8.3, 23.88], [0.0, 6.91, 23.88], [7.81, 5.53, 25.83], [1.94, 9.66, 25.87], [1.92, 8.32, 27.88], [0.01, 6.86, 27.81], [7.78, 5.61, 29.87], [1.94, 9.51, 30.03], [1.96, 9.17, 7.02], [3.92, 6.05, 7.05], [5.87, 2.75, 8.27], [0.01, 1.4, 8.26], [3.92, 0.0, 10.19], [5.87, 4.15, 10.19], [5.87, 2.77, 12.15], [3.91, 1.38, 12.14], [3.91, 0.0, 14.1], [5.87, 4.15, 14.1], [5.87, 2.77, 16.06], [3.91, 1.38, 16.06], [3.91, 5.53, 18.01], [5.87, 4.15, 18.01], [5.87, 2.77, 19.97], [3.91, 1.38, 19.97], [3.91, 0.0, 21.92], [5.87, 4.15, 21.92], [5.87, 2.77, 23.88], [3.91, 1.38, 23.88], [3.9, 11.03, 25.8], [5.86, 4.14, 25.85], [5.89, 2.72, 27.8], [3.88, 1.4, 27.7], [3.82, 11.05, 29.58], [5.81, 4.17, 29.72], [5.87, 3.64, 7.02], [0.01, 0.52, 7.05], [5.87, 8.28, 8.27], [0.01, 6.93, 8.26], [3.92, 5.53, 10.19], [5.87, 9.68, 10.19], [5.87, 8.3, 12.15], [3.91, 6.91, 12.14], [3.91, 5.53, 14.1], [5.87, 9.68, 14.1], [5.87, 8.3, 16.06], [3.91, 6.91, 16.06], [3.91, 11.06, 18.01], [5.87, 9.68, 18.01], [5.87, 8.3, 19.97], [3.91, 6.91, 19.97], [3.91, 5.53, 21.92], [5.87, 9.68, 21.92], [5.87, 8.3, 23.88], [3.91, 6.91, 23.88], [3.92, 5.56, 25.85], [5.87, 9.65, 25.85], [5.9, 8.29, 27.83], [3.88, 6.96, 27.82], [3.8, 5.5, 29.72], [6.03, 9.78, 29.72], [5.87, 9.17, 7.02], [0.01, 6.05, 7.05], [7.19, 0.22, 43.38], [2.08, 9.36, 43.38], [7.24, 8.47, 41.66], [4.63, 10.32, 41.94], [2.06, 9.38, 40.12], [7.2, 0.21, 40.13], [4.64, 10.32, 38.44], [7.24, 8.48, 38.44], [7.26, 0.19, 36.76], [1.99, 9.43, 36.78], [7.19, 8.47, 35.13], [4.62, 10.31, 35.26], [1.86, 9.42, 33.44], [7.26, 0.16, 33.43], [4.5, 10.23, 32.14], [7.02, 8.24, 31.75], [1.98, 3.9, 43.38], [4.69, 1.99, 43.38], [2.03, 1.1, 41.66], [7.24, 2.94, 41.94], [4.67, 2.0, 40.12], [1.99, 3.9, 40.13], [7.24, 2.95, 38.44], [2.03, 1.1, 38.44], [2.01, 3.85, 36.8], [4.63, 2.0, 36.81], [2.07, 1.12, 35.02], [7.27, 2.9, 35.15], [4.81, 2.0, 33.56], [2.03, 4.0, 33.59], [7.48, 2.91, 31.74], [2.52, 1.63, 31.56], [4.58, 7.59, 43.38], [7.3, 5.68, 43.38], [4.63, 4.79, 41.66], [2.03, 6.63, 41.94], [7.27, 5.69, 40.12], [4.6, 7.58, 40.13], [2.03, 6.63, 38.44], [4.64, 4.79, 38.44], [4.62, 7.57, 36.81], [7.27, 5.71, 36.8], [4.65, 4.78, 35.28], [2.02, 6.7, 35.16], [7.29, 5.65, 33.55], [4.58, 7.5, 33.56], [2.01, 6.72, 31.76], [4.73, 4.7, 32.18]], "relaxed_positions_A": [[1.96, 2.75, 8.27], [3.92, 1.4, 8.26], [0.01, 0.0, 10.19], [1.96, 4.15, 10.19], [1.96, 2.77, 12.15], [0.0, 1.38, 12.14], [0.0, 0.0, 14.1], [1.96, 4.15, 14.1], [1.96, 2.77, 16.06], [0.0, 1.38, 16.06], [0.0, 5.53, 18.01], [1.96, 4.15, 18.01], [1.96, 2.77, 19.97], [0.0, 1.38, 19.97], [0.0, 0.0, 21.92], [1.96, 4.15, 21.92], [1.96, 2.77, 23.88], [0.0, 1.38, 23.88], [7.81, 11.05, 25.83], [1.96, 4.18, 25.82], [1.92, 2.8, 27.75], [0.04, 1.34, 27.81], [0.12, 0.21, 29.94], [1.9, 3.95, 29.87], [1.96, 3.64, 7.02], [3.92, 0.52, 7.05], [1.96, 8.28, 8.27], [3.92, 6.93, 8.26], [0.01, 5.53, 10.19], [1.96, 9.68, 10.19], [1.96, 8.3, 12.15], [0.0, 6.91, 12.14], [0.0, 5.53, 14.1], [1.96, 9.68, 14.1], [1.96, 8.3, 16.06], [0.0, 6.91, 16.06], [0.0, 11.06, 18.01], [1.96, 9.68, 18.01], [1.96, 8.3, 19.97], [0.0, 6.91, 19.97], [0.0, 5.53, 21.92], [1.96, 9.68, 21.92], [1.96, 8.3, 23.88], [0.0, 6.91, 23.88], [7.8, 5.51, 25.83], [1.94, 9.67, 25.85], [1.89, 8.32, 27.84], [0.01, 6.85, 27.81], [7.81, 5.62, 29.91], [1.85, 9.42, 30.01], [1.96, 9.17, 7.02], [3.92, 6.05, 7.05], [5.87, 2.75, 8.27], [0.01, 1.4, 8.26], [3.92, 0.0, 10.19], [5.87, 4.15, 10.19], [5.87, 2.77, 12.15], [3.91, 1.38, 12.14], [3.91, 0.0, 14.1], [5.87, 4.15, 14.1], [5.87, 2.77, 16.06], [3.91, 1.38, 16.06], [3.91, 5.53, 18.01], [5.87, 4.15, 18.01], [5.87, 2.77, 19.97], [3.91, 1.38, 19.97], [3.91, 0.0, 21.92], [5.87, 4.15, 21.92], [5.87, 2.77, 23.88], [3.91, 1.38, 23.88], [3.9, 11.04, 25.82], [5.85, 4.12, 25.85], [5.88, 2.72, 27.81], [3.87, 1.38, 27.76], [3.74, 10.99, 29.63], [5.83, 4.18, 29.74], [5.87, 3.64, 7.02], [0.01, 0.52, 7.05], [5.87, 8.28, 8.27], [0.01, 6.93, 8.26], [3.92, 5.53, 10.19], [5.87, 9.68, 10.19], [5.87, 8.3, 12.15], [3.91, 6.91, 12.14], [3.91, 5.53, 14.1], [5.87, 9.68, 14.1], [5.87, 8.3, 16.06], [3.91, 6.91, 16.06], [3.91, 11.06, 18.01], [5.87, 9.68, 18.01], [5.87, 8.3, 19.97], [3.91, 6.91, 19.97], [3.91, 5.53, 21.92], [5.87, 9.68, 21.92], [5.87, 8.3, 23.88], [3.91, 6.91, 23.88], [3.92, 5.55, 25.85], [5.87, 9.65, 25.85], [5.88, 8.29, 27.85], [3.86, 6.96, 27.81], [3.79, 5.53, 29.74], [6.0, 9.8, 29.73], [5.87, 9.17, 7.02], [0.01, 6.05, 7.05], [7.22, 0.24, 43.33], [2.11, 9.38, 43.33], [7.27, 8.5, 41.61], [4.66, 10.34, 41.89], [2.09, 9.4, 40.07], [7.23, 0.23, 40.08], [4.66, 10.34, 38.39], [7.27, 8.5, 38.39], [7.27, 0.21, 36.73], [2.04, 9.43, 36.76], [7.24, 8.5, 35.07], [4.66, 10.35, 35.24], [1.99, 9.47, 33.49], [7.32, 0.16, 33.41], [4.59, 10.29, 32.17], [7.08, 8.33, 31.76], [2.01, 3.92, 43.33], [4.72, 2.01, 43.33], [2.06, 1.12, 41.61], [7.27, 2.97, 41.89], [4.7, 2.02, 40.07], [2.02, 3.92, 40.08], [7.27, 2.97, 38.39], [2.06, 1.13, 38.39], [2.04, 3.89, 36.76], [4.67, 2.03, 36.77], [2.09, 1.14, 35.04], [7.31, 2.94, 35.12], [4.82, 2.0, 33.53], [2.06, 3.98, 33.53], [7.49, 2.93, 31.77], [2.46, 1.54, 31.58], [4.61, 7.61, 43.33], [7.32, 5.7, 43.33], [4.66, 4.81, 41.61], [2.05, 6.65, 41.89], [7.3, 5.71, 40.07], [4.63, 7.6, 40.08], [2.06, 6.65, 38.39], [4.66, 4.81, 38.39], [4.65, 7.59, 36.77], [7.29, 5.72, 36.75], [4.68, 4.8, 35.21], [2.05, 6.69, 35.13], [7.33, 5.69, 33.5], [4.58, 7.55, 33.55], [2.01, 6.76, 31.79], [4.74, 4.75, 32.18]], "largest_force_eV_per_A": 0.031}, "notes_on_the_results": {"warnings": ["Alone, the slab of SiGe has states deep in its gap, as a face that isn't fully reconstructed does. Its bare levels, the dipole and the work may therefore be far from a real surface's, and so may the line-up where the crystals hardly bond."]}, "run_times": ["structure search with the learned potential PET-MAD and D3 (152 atoms): 347 s on 16 vCPUs (AMD EPYC).", "r²SCAN+rVV10 potentials and edges of a bulk crystal in our DFT code (2 atoms): 3 s on 16 vCPUs (AMD EPYC).", "HSE06 band edges of a bulk crystal in our DFT code (2 atoms): 4 s on 16 vCPUs (AMD EPYC).", "r²SCAN+rVV10 relaxation of a slab in our DFT code, 5 runs (48 to 152 atoms): 110 to 604 s each on 16 vCPUs (Intel Xeon).", "r²SCAN+rVV10 single point of a slab in our DFT code, 2 runs (152 atoms): 181 to 206 s each on 60 vCPUs (AMD EPYC, Intel Xeon).", "r²SCAN+rVV10 single point of a slab in our DFT code, 3 runs (48 to 104 atoms): 85 to 186 s each on 16 vCPUs (Intel Xeon)."]}